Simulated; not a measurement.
{"formula": "Zr2Ag4Zn3", "space_group": "Fmmm", "property": "Bader charges", "method": {"name": "r²SCAN, with Bader's analysis of the density", "program": "our DFT code", "known_error": "In our tests on over 100 crystals, our DFT code's and VASP's mean charges of an element differed by 0.01 e in the median, and by about 0.3 e at most, in perchlorates, where our DFT code's match a calculation with all the electrons."}, "notes": ["A Bader charge is not an oxidation state: in a salt it's usually smaller, and in an alloy it also counts how the atoms share the space.", "Our own script averages the atoms' charges, and gives any maximum of the density on a bond between two like atoms of a non-metal or metalloid to those atoms.", "Electrons between the atoms, as in an electride, count as an atom's unless the density has a maximum there."], "values": {"mean_charges_e": {"Zr": 1.52, "Ag": -0.56, "Zn": -0.27}, "mean_basin_volumes_Å3": {"Zr": 15.4, "Ag": 19.3, "Zn": 14.7}}, "structure": {"cell": {"a": 5.006, "b": 8.999, "c": 13.497}, "sites": [["Zr", "8i", 0, 0, 0.3777], ["Ag", "16m", 0, 0.1573, 0.1736], ["Zn", "4a", 0, 0, 0], ["Zn", "8e", 0.25, 0.25, 0]], "relaxed_in": "r²SCAN", "starting_structure": "a guess, made by putting other elements into another crystal's structure, and relaxing or resizing it with learned potentials"}, "ground_state": {"method": "r²SCAN", "program": "our DFT code", "energy_above_hull_meV_per_atom": 3, "magnetic_order": "none"}, "run_times": {"this_property": ["Our DFT code, r²SCAN single point with Bader charges (9 atoms, 648 k-points): 34 s on 4 vCPUs (AMD EPYC)."]}}